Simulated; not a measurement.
{"series": "Core-level shifts of the host's atoms around a guest on a site of C next to a vacancy of C in 4H-SiC", "what_changes": "the guest and the charge, and with them at times the shape or the kind of site", "about": "These values are gathered from the members' own records, and the series may have further members that aren't given here. A pair of members is compared in the methods that have both. The methods disagree on it if two put it in opposite orders, each by more than any stated margin, and it's otherwise too close to tell if one is within that margin. Signs are counted likewise. A percentage is null where the mean size is within the margin. Agreement between methods doesn't show that they're right.", "quantities": [{"quantity": "the Si 2p shift of the defect's own Si, or else of the one whose bonds it changes most, or if our count of bonds finds none, of the one within 5.5 Å that has the largest initial-state shift, against its own site in the perfect crystal (or, if it's on none, the mean of the sites), in eV", "methods_and_checks": ["Each is a ΔSCF shift in VASP, with a whole core hole, on r²SCAN's structure in a cell of 160 sites, and is positive for a higher binding energy. A small v is a vacancy. This method missed its lab check: r²SCAN's shifts of hosts' atoms were a mean 56% off those measured for the same bonds at surfaces, at interfaces and in films, mostly too large at charged defects and too small at neutral ones, and its shifts of guests were 89% off. That of Si–H in silicon had the wrong sign, and no metal's line was checked. In our tests on a few gas molecules, the frozen core of this PAW file for Si made Si 2p shifts about 10% larger than all-electron ΔSCF's in PySCF with bonds to F or Cl, and about 20% with bonds to O."], "members": [{"member": "B_C–v_C(+1)", "note": "The Si is on or near a site of its own, 1.9 Å from the nearest part of the defect, and has 2 C at 1.85 to 1.86 Å and 1 B at 1.87 Å. The empty site of C is of kind 2 of 2, which has 4 Si at 1.89 Å in the perfect crystal. The site of C that holds B is of kind 2 of 2, which has 4 Si at 1.89 Å in the perfect crystal.", "r²SCAN": -0.15, "HSE06": -0.01, "PBEsol": -0.1}, {"member": "B_C–v_C(-1)", "note": "The Si is on or near a site of its own, 1.8 Å from the nearest part of the defect, and has 2 C at 1.89 Å and 1 B at 1.99 Å. The empty site of C is of kind 2 of 2, which has 4 Si at 1.89 Å in the perfect crystal. The site of C that holds B is of kind 2 of 2, which has 4 Si at 1.89 Å in the perfect crystal.", "r²SCAN": -1.42, "HSE06": -1.37, "PBEsol": -1.29}, {"member": "Cl_C–v_C(+3)", "note": "The Si is on or near a site of its own, 1.4 Å from the nearest part of the defect, and has 2 C at 1.91 Å and 1 Si at 2.33 Å. The empty site of C is of kind 2 of 2, which has 4 Si at 1.89 Å in the perfect crystal. The site of C that holds Cl is of kind 1 of 2, which has 4 Si at 1.88 to 1.90 Å in the perfect crystal.", "r²SCAN": 0.77, "HSE06": 0.87, "PBEsol": 0.82}, {"member": "F_C–v_C(+1)", "note": "The Si is on or near a site of its own, 1.6 Å from the nearest part of the defect, and has 1 F at 1.64 Å, 2 C at 1.83 Å and 1 Si at 2.43 Å. The empty site of C is of kind 2 of 2, which has 4 Si at 1.89 Å in the perfect crystal. The empty site of C is of kind 1 of 2, which has 4 Si at 1.88 to 1.90 Å in the perfect crystal.", "r²SCAN": 0.59, "HSE06": 0.62, "PBEsol": 0.56}, {"member": "F_C–v_C(+3)", "note": "The Si is on or near a site of its own, 1.4 Å from the nearest part of the defect, and has 2 C at 1.93 to 1.94 Å and 1 Si at 2.36 Å. The empty site of C is of kind 2 of 2, which has 4 Si at 1.89 Å in the perfect crystal. The site of C that holds F is of kind 1 of 2, which has 4 Si at 1.88 to 1.90 Å in the perfect crystal.", "r²SCAN": 0.57, "HSE06": 0.67, "PBEsol": 0.66}, {"member": "F_C–v_C(-1)", "note": "The Si is on or near a site of its own, 1.0 Å from the nearest part of the defect, and has 2 C at 2.19 to 2.20 Å, 3 Si at 2.31 to 2.44 Å and 1 F at 2.58 Å. The empty site of C is of kind 2 of 2, which has 4 Si at 1.89 Å in the perfect crystal. The site of C that holds F is of kind 2 of 2, which has 4 Si at 1.89 Å in the perfect crystal.", "r²SCAN": -1.48, "HSE06": -1.35, "PBEsol": -1.3}, {"member": "N_C–v_C(+1)", "note": "The Si is on or near a site of its own, 1.8 Å from the nearest part of the defect, and has 2 C at 1.86 to 1.97 Å and 1 N at 1.90 Å. The empty site of C is of kind 2 of 2, which has 4 Si at 1.89 Å in the perfect crystal. The site of C that holds N is of kind 1 of 2, which has 4 Si at 1.88 to 1.90 Å in the perfect crystal.", "r²SCAN": 0.5, "HSE06": 0.57, "PBEsol": 0.53}, {"member": "N_C–v_C(-1)", "note": "The Si is on or near a site of its own, 1.1 Å from the nearest part of the defect, and has 2 C at 2.15 to 2.16 Å, 3 Si at 2.32 to 2.42 Å and 1 N at 2.67 Å. The empty site of C is of kind 2 of 2, which has 4 Si at 1.89 Å in the perfect crystal. The site of C that holds N is of kind 1 of 2, which has 4 Si at 1.88 to 1.90 Å in the perfect crystal.", "r²SCAN": -1.4, "HSE06": -1.28, "PBEsol": -1.25}, {"member": "O_C–v_C(+2)", "note": "The Si is on or near a site of its own, 1.4 Å from the nearest part of the defect, and has 2 C at 1.93 Å and 1 Si at 2.36 Å. The empty site of C is of kind 2 of 2, which has 4 Si at 1.89 Å in the perfect crystal. The site of C that holds O is of kind 1 of 2, which has 4 Si at 1.88 to 1.90 Å in the perfect crystal.", "r²SCAN": 0.31, "HSE06": 0.41, "PBEsol": 0.4}, {"member": "O_C–v_C(0)", "note": "The Si is on or near a site of its own, 1.0 Å from the nearest part of the defect, and has 2 C at 2.16 to 2.17 Å and 3 Si at 2.30 to 2.42 Å. The empty site of C is of kind 2 of 2, which has 4 Si at 1.89 Å in the perfect crystal. The site of C that holds O is of kind 1 of 2, which has 4 Si at 1.88 to 1.90 Å in the perfect crystal. Another Si's initial-state shift in r²SCAN is the other way, +1.03 eV against this one's -0.55.", "r²SCAN": -1.14, "HSE06": -1.03, "PBEsol": -0.97}, {"member": "P_C–v_C(+1)", "note": "The Si is on or near a site of its own, 1.7 Å from the nearest part of the defect, and has 2 C at 1.87 Å, 1 P at 2.25 Å and 1 Si at 2.49 Å. The empty site of C is of kind 2 of 2, which has 4 Si at 1.89 Å in the perfect crystal. The site of C that holds P is of kind 1 of 2, which has 4 Si at 1.88 to 1.90 Å in the perfect crystal.", "r²SCAN": 0.05, "HSE06": 0.12, "PBEsol": 0.09}, {"member": "P_C–v_C(-1)", "note": "The Si is on or near a site of its own, 2.3 Å from the nearest part of the defect, and has 2 C at 2.23 to 2.29 Å, 1 P at 2.28 Å and 3 Si at 2.30 to 2.46 Å. The site of C that holds P is of kind 1 of 2, which has 4 Si at 1.88 to 1.90 Å in the perfect crystal.", "r²SCAN": -1.35, "HSE06": -1.22, "PBEsol": -1.2}, {"member": "S_C–v_C(+2)", "note": "The Si is on or near a site of its own, 1.6 Å from the nearest part of the defect, and has 2 C at 1.87 Å, 1 S at 2.39 Å and 1 Si at 2.42 Å. The empty site of C is of kind 2 of 2, which has 4 Si at 1.89 Å in the perfect crystal. The site of C that holds S is of kind 1 of 2, which has 4 Si at 1.88 to 1.90 Å in the perfect crystal.", "r²SCAN": 0.81, "HSE06": 0.95, "PBEsol": 0.81}, {"member": "S_C–v_C(0)", "note": "The Si is on or near a site of its own, 2.4 Å from the nearest part of the defect, and has 2 C at 2.20 to 2.21 Å, 3 Si at 2.28 to 2.45 Å and 1 S at 2.45 Å. The site of C that holds S is of kind 1 of 2, which has 4 Si at 1.88 to 1.90 Å in the perfect crystal. Another Si's initial-state shift in r²SCAN is the other way, +0.60 eV against this one's -0.36.", "r²SCAN": -0.94, "HSE06": -0.82, "PBEsol": -0.79}], "agreement": {"margin": 0.1, "all methods": {"on_each_member's_sign": {"agree": 12, "disagree": 0, "too_close_to_tell": 2}, "on_each_pair's_order": {"agree": 81, "disagree": 0, "too_close_to_tell": 10}}, "HSE06 against r²SCAN": {"on_each_member's_sign": {"agree": 12, "disagree": 0, "too_close_to_tell": 2}, "on_each_pair's_order": {"agree": 82, "disagree": 0, "too_close_to_tell": 9}, "mean_difference": 0.101, "mean_absolute_difference_as_percent_of_the_mean_size": 12.3, "mean_absolute_difference_in_changes_between_members_as_percent_of_their_mean_size": 3.6}, "PBEsol against r²SCAN": {"on_each_member's_sign": {"agree": 12, "disagree": 0, "too_close_to_tell": 2}, "on_each_pair's_order": {"agree": 81, "disagree": 0, "too_close_to_tell": 10}, "mean_difference": 0.0893, "mean_absolute_difference_as_percent_of_the_mean_size": 11.4, "mean_absolute_difference_in_changes_between_members_as_percent_of_their_mean_size": 7.4}}}, {"quantity": "the C 1s shift of any C that is bonded to H, or else of the defect's own C, or else of the one whose bonds it changes most, or if our count of bonds finds none, of the one within 5.5 Å that has the largest initial-state shift, against its own site in the perfect crystal (or, if it's on none, the mean of the sites), in eV", "methods_and_checks": ["Each is a ΔSCF shift in VASP, with a whole core hole, on r²SCAN's structure in a cell of 160 sites, and is positive for a higher binding energy. A small v is a vacancy. This method missed its lab check: r²SCAN's shifts of hosts' atoms were a mean 56% off those measured for the same bonds at surfaces, at interfaces and in films, mostly too large at charged defects and too small at neutral ones, and its shifts of guests were 89% off. That of Si–H in silicon had the wrong sign, and no metal's line was checked."], "members": [{"member": "B_C–v_C(+1)", "note": "The C is on or near a site of its own, 3.1 Å from the nearest part of the defect, and has 4 Si at 1.84 to 1.93 Å. It was chosen for its initial-state shift. The empty site of C is of kind 2 of 2, which has 4 Si at 1.89 Å in the perfect crystal. The site of C that holds B is of kind 2 of 2, which has 4 Si at 1.89 Å in the perfect crystal.", "r²SCAN": 0.64, "HSE06": 0.65, "PBEsol": 0.61}, {"member": "B_C–v_C(-1)", "note": "The C is on or near a site of its own, 3.1 Å from the nearest part of the defect, and has 4 Si at 1.85 to 1.89 Å. It was chosen for its initial-state shift. The empty site of C is of kind 2 of 2, which has 4 Si at 1.89 Å in the perfect crystal. The site of C that holds B is of kind 2 of 2, which has 4 Si at 1.89 Å in the perfect crystal.", "r²SCAN": -0.68, "HSE06": -0.68, "PBEsol": -0.65}, {"member": "Cl_C–v_C(+3)", "note": "The C is on or near a site of its own, 3.1 Å from the nearest part of the defect, and has 4 Si at 1.82 to 1.91 Å. It was chosen for its initial-state shift. The empty site of C is of kind 2 of 2, which has 4 Si at 1.89 Å in the perfect crystal. The site of C that holds Cl is of kind 1 of 2, which has 4 Si at 1.88 to 1.90 Å in the perfect crystal.", "r²SCAN": 1.45, "HSE06": 1.46, "PBEsol": 1.4}, {"member": "F_C–v_C(+1)", "note": "The C is on or near a site of its own, 2.9 Å from the nearest part of the defect, and has 4 Si at 1.89 to 1.96 Å. It was chosen for its initial-state shift. The empty site of C is of kind 2 of 2, which has 4 Si at 1.89 Å in the perfect crystal. The empty site of C is of kind 1 of 2, which has 4 Si at 1.88 to 1.90 Å in the perfect crystal.", "r²SCAN": 0.57, "HSE06": 0.59, "PBEsol": 0.55}, {"member": "F_C–v_C(+3)", "note": "The C is on or near a site of its own, 3.0 Å from the nearest part of the defect, and has 4 Si at 1.84 to 1.92 Å. It was chosen for its initial-state shift. The empty site of C is of kind 2 of 2, which has 4 Si at 1.89 Å in the perfect crystal. The site of C that holds F is of kind 1 of 2, which has 4 Si at 1.88 to 1.90 Å in the perfect crystal.", "r²SCAN": 1.43, "HSE06": 1.44, "PBEsol": 1.38}, {"member": "F_C–v_C(-1)", "note": "The C is on or near a site of its own, 2.8 Å from the nearest part of the defect, and has 4 Si at 1.85 to 2.20 Å. The empty site of C is of kind 2 of 2, which has 4 Si at 1.89 Å in the perfect crystal. The site of C that holds F is of kind 2 of 2, which has 4 Si at 1.89 Å in the perfect crystal.", "r²SCAN": -0.86, "HSE06": -0.86, "PBEsol": -0.8}, {"member": "N_C–v_C(+1)", "note": "The C is on or near a site of its own, 2.9 Å from the nearest part of the defect, and has 4 Si at 1.88 to 1.97 Å. It was chosen for its initial-state shift. The empty site of C is of kind 2 of 2, which has 4 Si at 1.89 Å in the perfect crystal. The site of C that holds N is of kind 1 of 2, which has 4 Si at 1.88 to 1.90 Å in the perfect crystal.", "r²SCAN": 0.78, "HSE06": 0.81, "PBEsol": 0.75}, {"member": "N_C–v_C(-1)", "note": "The C is on or near a site of its own, 3.2 Å from the nearest part of the defect, and has 4 Si at 1.84 to 1.89 Å. It was chosen for its initial-state shift. The empty site of C is of kind 2 of 2, which has 4 Si at 1.89 Å in the perfect crystal. The site of C that holds N is of kind 1 of 2, which has 4 Si at 1.88 to 1.90 Å in the perfect crystal.", "r²SCAN": -0.66, "HSE06": -0.66, "PBEsol": -0.63}, {"member": "O_C–v_C(+2)", "note": "The C is on or near a site of its own, 3.0 Å from the nearest part of the defect, and has 4 Si at 1.85 to 1.92 Å. It was chosen for its initial-state shift. The empty site of C is of kind 2 of 2, which has 4 Si at 1.89 Å in the perfect crystal. The site of C that holds O is of kind 1 of 2, which has 4 Si at 1.88 to 1.90 Å in the perfect crystal.", "r²SCAN": 1.06, "HSE06": 1.07, "PBEsol": 1.02}, {"member": "O_C–v_C(0)", "note": "The C is on or near a site of its own, 3.0 Å from the nearest part of the defect, and has 4 Si at 1.85 to 1.92 Å. It was chosen for its initial-state shift. The empty site of C is of kind 2 of 2, which has 4 Si at 1.89 Å in the perfect crystal. The site of C that holds O is of kind 1 of 2, which has 4 Si at 1.88 to 1.90 Å in the perfect crystal. Another C's initial-state shift in r²SCAN is the other way, -0.30 eV against this one's +0.31.", "r²SCAN": 0.29, "HSE06": 0.3, "PBEsol": 0.28}, {"member": "P_C–v_C(+1)", "note": "The C is on or near a site of its own, 3.0 Å from the nearest part of the defect, and has 4 Si at 1.89 to 1.96 Å. It was chosen for its initial-state shift. The empty site of C is of kind 2 of 2, which has 4 Si at 1.89 Å in the perfect crystal. The site of C that holds P is of kind 1 of 2, which has 4 Si at 1.88 to 1.90 Å in the perfect crystal.", "r²SCAN": 0.62, "HSE06": 0.65, "PBEsol": 0.61}, {"member": "P_C–v_C(-1)", "note": "The C is on or near a site of its own, 3.0 Å from the nearest part of the defect, and has 4 Si at 1.84 to 2.29 Å. The site of C that holds P is of kind 1 of 2, which has 4 Si at 1.88 to 1.90 Å in the perfect crystal.", "r²SCAN": -1.15, "HSE06": -1.14, "PBEsol": -1.06}, {"member": "S_C–v_C(+2)", "note": "The C is on or near a site of its own, 3.0 Å from the nearest part of the defect, and has 4 Si at 1.88 to 1.94 Å. It was chosen for its initial-state shift. The empty site of C is of kind 2 of 2, which has 4 Si at 1.89 Å in the perfect crystal. The site of C that holds S is of kind 1 of 2, which has 4 Si at 1.88 to 1.90 Å in the perfect crystal.", "r²SCAN": 0.93, "HSE06": 0.95, "PBEsol": 0.91}, {"member": "S_C–v_C(0)", "note": "The C is on or near a site of its own, 3.0 Å from the nearest part of the defect, and has 4 Si at 1.86 to 2.20 Å. The site of C that holds S is of kind 1 of 2, which has 4 Si at 1.88 to 1.90 Å in the perfect crystal. Another C's initial-state shift in r²SCAN is the other way, +0.31 eV against this one's -0.19.", "r²SCAN": -0.51, "HSE06": -0.5, "PBEsol": -0.45}], "agreement": {"margin": 0.1, "all methods": {"on_each_member's_sign": {"agree": 14, "disagree": 0}, "on_each_pair's_order": {"agree": 86, "disagree": 0, "too_close_to_tell": 5}}, "HSE06 against r²SCAN": {"on_each_member's_sign": {"agree": 14, "disagree": 0}, "on_each_pair's_order": {"agree": 86, "disagree": 0, "too_close_to_tell": 5}, "mean_difference": 0.0121, "mean_absolute_difference_as_percent_of_the_mean_size": 1.5, "mean_absolute_difference_in_changes_between_members_as_percent_of_their_mean_size": 1.0}, "PBEsol against r²SCAN": {"on_each_member's_sign": {"agree": 14, "disagree": 0}, "on_each_pair's_order": {"agree": 86, "disagree": 0, "too_close_to_tell": 5}, "mean_difference": 0.000714, "mean_absolute_difference_as_percent_of_the_mean_size": 4.6, "mean_absolute_difference_in_changes_between_members_as_percent_of_their_mean_size": 5.0}}}]}